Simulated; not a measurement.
{"formula": "Zr6AlSe2", "space_group": "Pnnm", "property": "Bader charges", "method": {"name": "r²SCAN, with Bader's analysis of the density", "program": "our DFT code", "known_error": "In our tests on over 100 crystals, our DFT code's and VASP's mean charges of an element differed by 0.01 e in the median, and by about 0.3 e at most, in perchlorates, where our DFT code's match a calculation with all the electrons."}, "notes": ["Sites are numbered by element in the order of the structure's list, and are given only where an element's atoms differ by 0.05 e or more.", "A Bader charge is not an oxidation state: in a salt it's usually smaller, and in an alloy it also counts how the atoms share the space.", "Our own script averages the atoms' charges, and gives any maximum of the density on a bond between two like atoms of a non-metal or metalloid to those atoms.", "Electrons between the atoms, as in an electride, count as an atom's unless the density has a maximum there."], "structure": {"cell": {"a": 12.842, "b": 15.711, "c": 3.716}, "sites": [["Zr", "4g", 0.026, 0.1067, 0], ["Zr", "4g", 0.082, 0.5736, 0], ["Zr", "4g", 0.3141, 0.7089, 0], ["Zr", "4g", 0.3511, 0.4773, 0], ["Zr", "4g", 0.3845, 0.9196, 0], ["Zr", "4g", 0.4029, 0.2433, 0], ["Al", "4g", 0.2556, 0.0869, 0], ["Se", "4g", 0.059, 0.2892, 0], ["Se", "4g", 0.189, 0.8498, 0]], "relaxed_in": "r²SCAN", "starting_structure": "a guess, made by putting other elements into another crystal's structure, and relaxing or resizing it with learned potentials"}, "values": {"mean_charges_e": {"Zr": 0.77, "Al": -1.5, "Se": -1.56}, "charges_of_unlike_sites_e": {"Zr1": 0.5, "Zr2": 0.5, "Zr3": 1.0, "Zr4": 0.85, "Zr5": 0.79, "Zr6": 0.99}, "mean_basin_volumes_Å3": {"Zr": 19.2, "Al": 23.8, "Se": 24.4}}, "ground_state": {"method": "r²SCAN", "program": "our DFT code", "energy_above_hull_meV_per_atom": 0, "magnetic_order": "none"}, "run_times": {"this_property": ["Our DFT code, r²SCAN single point with Bader charges (36 atoms, 120 k-points): 33 s on 16 vCPUs (AMD EPYC)."]}}